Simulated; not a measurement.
{"material": "R-3 MnTiO₃(01-12) on Pmc2₁ AlInN₂(100) [wurtzite (11-20)]", "family": "junctions of semiconductors and insulators", "design": {"substrate": "AlInN2", "film": "MnTiO3", "fit": 1}, "method": "One abrupt interface between two stoichiometric slabs in vacuum, at 0 K, with the film strained to the substrate. Indices are on the axes of each space group's standard setting. Each crystal was relaxed beforehand in r²SCAN+rVV10 in VASP. The learned potential PET-MAD ranked its faces and endings, and with D3 chose the arrangement, and but for magnetic metals and some other magnets set the film's thinning and inner displacements and each slab's far face, which DFT holds as they are. r²SCAN+rVV10 in our DFT code (PAW, 480 eV, dipole correction) relaxed up to 6 Å on each side of the interface, and the same atoms of each slab alone, for up to three pairs of endings. The values are those of the pair with the highest work of separation less the cost of its two cuts, which is the potential's less what the bare slabs gain in DFT. Band edges are those of the unstrained bulk crystals in HSE06, plus any spin–orbit shift from r²SCAN in VASP, lined up by the atoms' potentials in each slab's middle, and followed to the interface along any field there.", "check_against_measurements": {"summary": "The valence offsets were compared with published measurements on 103 pairs, whatever face was measured, and the conduction offsets on 40, many of them derived from measured gaps. They were 0.91 and 0.93 eV off (root mean square). Half of the valence offsets were within 0.38 eV, but 19 missed by over 1 eV, and the worst by 3.9 eV. Sorted afterwards, those with a face that is said to be made neutral by a partly filled plane, or with a warning of a field, did no better than predicting no change, and those with a gap of over 6 eV were about 1.2 eV off. The work and the dipole are unchecked. About a fifth of the library was added after this comparison: most of its magnets, ordered alloys and semimetals, every crystal of over 24 atoms, and those with Pr, Nd or a noble gas.", "properties": {"valence offset": {"bar": "missed, with a mean error in a change of 0.92 eV, against a bar of 0.35 and 1.76 for predicting no change", "least_change_taken_as_resolved": "0.95 eV"}, "conduction offset": {"bar": "missed, with a mean error in a change of 0.70 eV, against a bar of 0.35 and 1.42 for predicting no change", "least_change_taken_as_resolved": "0.95 eV"}}}, "known_limit": "Our DFT code often warns that a k-mesh, which is shifted off Γ, lacks the crystal's symmetry. For 107 bulk crystals with that warning, the HSE06 gaps were within 0.1 eV of VASP's. Its effect on the slabs is untested.", "warnings": ["HSE06 can miss a magnet's gap by over 1 eV. It makes those of iron(III)'s and chromium(III)'s oxides too wide, and those of manganese(II)'s compounds too narrow.", "Under this face, AlInN₂'s ordered cell has planes with unlike shares of In and Al, where a random alloy's are alike. So its bare levels and the values belong to this ordering and ending, and needn't be the alloy's.", "AlInN₂ is a small ordered cell, which stands for a crystal whose mixed atoms are usually disordered. Its gap and band edges may differ from a random one's by a few tenths of an eV.", "Nothing tests how far the two crystals would react in time, or whether this interface could be grown. Other faces, endings or oxygen contents can give very different values."], "substrate": {"formula": "AlInN2", "space_group": "Pmc2_1", "lattice_lengths_A": [3.288, 5.762, 5.368], "face": "(100)", "cells_in_the_ending": 1, "outer_planes_before_relaxing": "Al₂N₂, In₂N₂ at 1.6 Å", "on_the_relaxed_bare_face": "each element's outermost atom lies at a depth of 0.0 Å for N, 0.3 Å for Al and 1.6 Å for In", "hse06_gap_eV": 2.51, "r2scan_rvv10_gap_without_spin_orbit_coupling_eV": 1.75, "spin_orbit_coupling_included": true, "bare_ionisation_energy_eV": 6.79, "bare_electron_affinity_eV": 4.28}, "film": {"formula": "MnTiO3", "space_group": "R-3", "lattice_lengths_A": [5.113, 5.113, 14.144], "face": "(01-12)", "cells_in_the_ending": 1, "outer_planes_before_relaxing": "O₂, MnTi at 0.4 Å, O₂ at 1.2 Å, MnTiO at 2.1 Å", "on_the_relaxed_bare_face": "each element's outermost atom lies at a depth of 0.0 Å for O, 0.3 Å for Mn and 0.5 Å for Ti", "space_group_note": "The group is that without the spins. The cell was relaxed in a magnetic order of lower symmetry.", "note": "The lattice lengths are the unstrained crystal's, and the bare levels the strained film's.", "hse06_gap_eV": 3.36, "r2scan_rvv10_gap_without_spin_orbit_coupling_eV": 1.86, "spin_orbit_coupling_included": false, "bare_ionisation_energy_eV": 6.03, "bare_electron_affinity_eV": 2.67}, "fit": "1 cell of MnTiO₃(01-12) on 1 of AlInN₂(100), with [2-1-10] along [001], in 30.9 Å² and 98 atoms; the film is strained by +5.0% and +3.6% in the plane and −3.1% along its normal", "values": {"valence_offset_eV": -0.03, "conduction_offset_eV": 0.82, "work_of_separation_J_per_m2": 2.98, "shortest_distance_across_A": 1.77, "interface_dipole_eV": -0.79, "alignment": "between types I and II, as the two valence edges are nearly level"}, "standard_errors": {}, "definitions": {"valence_offset_eV": "The film's valence edge less the substrate's.", "conduction_offset_eV": "The film's conduction edge less the substrate's.", "work_of_separation_J_per_m2": "The energy to part the interface into two relaxed slabs, with the film still strained.", "shortest_distance_across_A": "The shortest distance between an atom of the substrate and one of the film.", "interface_dipole_eV": "How far joining raises the film's levels against the substrate's, from where a common vacuum level puts them."}, "search": ["the learned potential PET-MAD, with D3's dispersion, relaxed 32 placings of 2 pairs of endings, and has a work of separation of 3.02 J/m² for this one", "AlInN₂ ends, before relaxing and in one cell of its face, in Al₂N₂, In₂N₂ at 1.6 Å", "MnTiO₃ ends, before relaxing and in one cell of its face, in O₂, MnTi at 0.4 Å, O₂ at 1.2 Å, MnTiO at 2.1 Å", "AlInN₂'s indices are on its ordered cell's axes, and its (100) is the (11-20) face of its parent wurtzite", "the potential has no spin, and was given Mg in place of Mn"], "other_endings": ["in the same DFT with AlInN₂ ending in In₂N₂, Al₂N₂ at 1.6 Å, which ranks 0.56 J/m² behind: valence offset +0.17 eV, conduction offset +1.02 eV, dipole +0.49 eV and work of separation 2.43 J/m², with a bare ionisation energy of 5.72 eV for AlInN₂ and Ti–N nearest across (its joined cell's furthest atom, of O, moved 0.38 Å)"], "bonding": "shortest distance across 1.77 Å (O–Al, the film's atom first); contacts within 1.17 times their covalent radii and 0.7 Å of both atoms' shortest: O–Al 6.5 per nm² at 1.77–1.83 Å, Mn–N 3.2 per nm² at 2.02 Å, Ti–N 3.2 per nm² at 2.05 Å", "magnetism": ["bulk MnTiO₃ is antiferromagnetic, with 4.4 µB on Mn, which came lowest from 8 collinear starts in VASP's r²SCAN before it was relaxed, though another nearly ties with it; longer and non-collinear orders weren't tried, and the real crystal's may differ", "in our DFT code's spheres, which differ from VASP's, its magnetic atoms nearest the interface have 3.9 µB on Mn, against 4.0 µB on Mn at the bare face; inside the slab they have 4.1 µB on Mn", "MnTiO₃'s cells are counted as magnetic ones, and its slab's moments needn't cancel", "with spins started as in the bulk, the joined cell has 0.0 µB, and its parts 0.0"], "moments_of_the_structures_atoms_bohr_magnetons": [0.0, -0.0, 0.0, 0.0, -0.0, 0.0, 0.0, 0.0, 0.0, -0.0, 0.0, 0.0, 0.0, 0.0, 0.0, 0.0, 0.0, 0.0, 0.0, 0.0, -0.0, 0.0, 0.0, 0.0, 0.0, 0.0, 0.0, 0.0, -0.0, 0.0, 0.0, 0.0, 0.0, 0.0, 0.0, 0.0, -0.0, -0.0, 0.0, 0.0, 0.0, 0.0, 0.0, 0.0, 0.0, 0.0, 0.03, 0.0, 0.0, -0.01, -3.92, -0.07, 0.01, 0.0, -0.0, 4.0, 0.01, -0.02, 0.0, 0.0, -3.92, -0.03, 0.0, -0.0, 0.02, 4.08, -0.0, 0.01, -0.0, -0.0, -4.09, -0.03, 0.0, -0.0, 0.02, 4.08, 0.0, 0.0, -0.01, -0.0, -4.06, -0.02, 0.0, -0.0, 0.02, 4.06, -0.01, -0.0, -0.0, 0.02, -3.98, -0.02, 0.01, -0.02, 0.0, 3.93, 0.03, 0.0], "structure": {"cell_A": [[5.368, 0.0, 0.0], [0.0, 5.762, 0.0], [0.0, 0.0, 50.4]], "symbols": "In In N N Al Al N N In In N N Al Al N N In In N N Al Al N N In In N N Al Al N N In In N N Al Al N N In In N N Al Al N N O O Mn Ti O O Ti Mn O O O O Mn Ti O O Ti Mn O O O O Mn Ti O O Ti Mn O O O O Mn Ti O O Ti Mn O O O O Mn Ti O O Ti Mn O O", "substrate_atoms": 48, "positions_from_the_learned_potential_A": [[0.07, 4.85, 7.37], [2.76, 0.91, 7.38], [2.13, 4.69, 7.34], [4.81, 1.07, 7.33], [2.67, 3.81, 8.9], [5.36, 1.95, 8.9], [4.55, 3.65, 8.88], [1.87, 2.11, 8.88], [5.36, 4.75, 10.56], [2.67, 1.01, 10.56], [2.18, 4.67, 10.56], [4.86, 1.1, 10.56], [2.7, 3.81, 12.19], [0.01, 1.96, 12.19], [4.57, 3.65, 12.19], [1.89, 2.11, 12.19], [0.0, 4.75, 13.84], [2.69, 1.01, 13.84], [2.19, 4.67, 13.84], [4.87, 1.09, 13.84], [2.7, 3.81, 15.48], [0.01, 1.96, 15.48], [4.57, 3.65, 15.48], [1.89, 2.11, 15.48], [0.0, 4.75, 17.13], [2.69, 1.01, 17.13], [2.19, 4.67, 17.13], [4.87, 1.09, 17.13], [2.7, 3.81, 18.77], [0.01, 1.96, 18.77], [4.57, 3.65, 18.77], [1.89, 2.11, 18.77], [0.0, 4.75, 20.41], [2.69, 1.01, 20.41], [2.19, 4.67, 20.41], [4.87, 1.09, 20.41], [2.7, 3.8, 22.05], [0.02, 1.97, 22.04], [4.59, 3.68, 22.07], [1.9, 2.09, 22.07], [5.35, 4.77, 23.76], [2.68, 0.97, 23.71], [2.15, 4.65, 23.66], [4.85, 1.1, 23.65], [2.64, 3.77, 25.3], [0.01, 2.05, 25.19], [4.51, 3.68, 25.4], [1.91, 2.05, 25.39], [0.27, 1.52, 43.07], [1.12, 4.53, 43.05], [1.98, 2.52, 42.72], [5.1, 5.61, 42.59], [3.69, 3.98, 42.22], [3.17, 0.85, 42.12], [2.32, 5.1, 41.44], [4.79, 2.47, 41.4], [0.42, 0.03, 40.93], [1.41, 3.07, 40.89], [2.9, 5.0, 39.69], [3.9, 2.16, 39.56], [4.8, 0.09, 39.2], [2.14, 2.88, 39.23], [1.11, 1.49, 38.59], [0.48, 4.16, 38.49], [4.82, 2.78, 37.81], [2.16, 5.54, 37.79], [3.07, 3.53, 37.53], [4.13, 0.61, 37.34], [0.14, 2.61, 36.11], [1.2, 5.44, 35.92], [2.11, 3.43, 35.65], [4.83, 0.43, 35.64], [3.79, 4.82, 34.95], [3.17, 1.72, 34.86], [2.13, 0.34, 34.17], [4.84, 3.1, 34.15], [0.39, 1.1, 33.89], [1.45, 3.93, 33.7], [2.82, 0.17, 32.47], [3.88, 3.01, 32.28], [4.8, 1.0, 32.02], [2.14, 3.76, 32.0], [1.08, 2.41, 31.31], [0.46, 5.01, 31.23], [4.81, 3.64, 30.56], [2.13, 0.7, 30.56], [3.06, 4.37, 30.3], [4.05, 1.54, 30.22], [0.09, 3.44, 28.77], [1.06, 0.67, 28.8], [2.2, 4.12, 28.49], [4.57, 1.47, 28.47], [3.56, 5.71, 28.02], [3.04, 2.42, 27.83], [1.97, 0.95, 27.12], [5.09, 4.71, 27.06], [5.34, 1.03, 26.65], [1.76, 4.78, 26.56]], "relaxed_positions_A": [[0.07, 4.85, 7.37], [2.76, 0.91, 7.38], [2.13, 4.69, 7.34], [4.81, 1.07, 7.33], [2.67, 3.81, 8.9], [5.36, 1.95, 8.9], [4.55, 3.65, 8.88], [1.87, 2.11, 8.88], [5.36, 4.75, 10.56], [2.67, 1.01, 10.56], [2.18, 4.67, 10.56], [4.86, 1.1, 10.56], [2.7, 3.81, 12.19], [0.01, 1.96, 12.19], [4.57, 3.65, 12.19], [1.89, 2.11, 12.19], [0.0, 4.75, 13.84], [2.69, 1.01, 13.84], [2.19, 4.67, 13.84], [4.87, 1.09, 13.84], [2.7, 3.81, 15.48], [0.01, 1.96, 15.48], [4.57, 3.65, 15.48], [1.89, 2.11, 15.48], [0.0, 4.75, 17.13], [2.69, 1.01, 17.13], [2.19, 4.67, 17.13], [4.87, 1.09, 17.13], [2.7, 3.81, 18.77], [0.01, 1.96, 18.77], [4.57, 3.65, 18.77], [1.89, 2.11, 18.77], [0.0, 4.75, 20.41], [2.69, 1.01, 20.41], [2.19, 4.67, 20.41], [4.87, 1.09, 20.41], [2.7, 3.79, 22.04], [0.01, 1.97, 22.03], [4.58, 3.67, 22.07], [1.9, 2.09, 22.07], [5.36, 4.78, 23.74], [2.69, 0.97, 23.71], [2.16, 4.65, 23.64], [4.85, 1.1, 23.64], [2.64, 3.78, 25.27], [0.02, 2.05, 25.17], [4.51, 3.68, 25.37], [1.9, 2.06, 25.38], [0.27, 1.51, 43.16], [1.12, 4.52, 43.14], [1.99, 2.51, 42.81], [5.1, 5.6, 42.69], [3.69, 3.98, 42.32], [3.17, 0.84, 42.22], [2.32, 5.09, 41.54], [4.79, 2.46, 41.5], [0.42, 0.02, 41.03], [1.41, 3.06, 40.99], [2.9, 5.0, 39.78], [3.9, 2.15, 39.66], [4.8, 0.08, 39.3], [2.15, 2.87, 39.33], [1.11, 1.48, 38.68], [0.48, 4.15, 38.59], [4.82, 2.77, 37.9], [2.16, 5.53, 37.89], [3.08, 3.53, 37.62], [4.14, 0.6, 37.43], [0.14, 2.6, 36.2], [1.2, 5.43, 36.01], [2.12, 3.43, 35.75], [4.83, 0.43, 35.73], [3.79, 4.81, 35.05], [3.17, 1.71, 34.95], [2.13, 0.34, 34.27], [4.85, 3.1, 34.25], [0.39, 1.09, 33.99], [1.45, 3.93, 33.8], [2.82, 0.17, 32.57], [3.89, 3.0, 32.38], [4.8, 0.99, 32.11], [2.14, 3.75, 32.1], [1.09, 2.42, 31.37], [0.48, 4.97, 31.31], [4.81, 3.6, 30.63], [2.11, 0.71, 30.59], [3.08, 4.35, 30.37], [4.07, 1.58, 30.26], [0.07, 3.42, 28.82], [1.04, 0.7, 28.81], [2.16, 4.1, 28.55], [4.59, 1.48, 28.49], [3.54, 5.73, 28.05], [3.02, 2.42, 27.82], [1.97, 0.97, 27.12], [5.03, 4.63, 27.07], [5.33, 1.1, 26.67], [1.79, 4.83, 26.5]], "largest_force_eV_per_A": 0.056}, "run_times": ["structure search with the learned potential PET-MAD and D3 (98 atoms): 153 s on 16 vCPUs (Intel Xeon).", "r²SCAN+rVV10 potentials and edges of a bulk crystal in our DFT code, 2 runs (8 to 10 atoms): 5 to 14 s each on 16 vCPUs (AMD EPYC).", "HSE06 band edges of a bulk crystal in our DFT code, 2 runs (8 to 10 atoms): 9 to 20 s each on 16 vCPUs (AMD EPYC).", "r²SCAN+rVV10 relaxation of a slab in our DFT code, 5 runs (48 to 98 atoms): 47 to 1,076 s each on 16 vCPUs (Intel Xeon).", "r²SCAN+rVV10 single point of a slab in our DFT code, 5 runs (48 to 98 atoms): 18 to 226 s each on 16 vCPUs (Intel Xeon)."]}